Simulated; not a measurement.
{"material": "Fe(110) on CoSi(001) (FeSi structure)", "family": "metal films on silicides and a germanide", "design": {"metal": "Fe(110)", "substrate": "CoSi(001)"}, "method": "The DFT code. r²SCAN+rVV10 with PAW at 450 eV, with spin where the film is Fe, Co, Ni or Cr. A film of four planes (six for Ga, Sb and Bi) is strained to share a cell with the ceramic's slab, usually of up to 140 atoms. PET-MAD picks the best of 16 placings, and DFT relaxes the ceramic's upper half and the film's two nearest planes, with the rest of the film rigid. Each material's crystal and surface energy were calculated once beforehand, and aren't among a design's timed runs.", "check_against_measurements": {"summary": "No measurement of wetting was found for these crystals, so the values are unchecked. On insulating oxides and halides, the same method's changes were 0.73 J/m² off, against 0.84 for predicting none.", "properties": {}}, "no_result": "The electrons did not reach self-consistency.", "run_times": ["search of a film's placings with PET-MAD (88 atoms): 94 s on 16 vCPUs (AMD EPYC).", "r²SCAN+rVV10 relaxation of a slab, with no result: 9,156 s on 16 vCPUs (AMD EPYC).", "r²SCAN+rVV10 relaxation of a slab, 2 runs (40 to 48 atoms): 34 to 240 s each on 16 vCPUs (AMD EPYC)."]}